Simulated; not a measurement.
{"material": "Fdd2 Ba₃P₄(010) on Fd-3m Ge(110)", "family": "junctions of semiconductors and insulators", "design": {"substrate": "Ge", "film": "Ba3P4", "fit": 1}, "method": "One abrupt interface between two stoichiometric slabs in vacuum, at 0 K, with the film strained to the substrate. Indices are on the axes of each space group's standard setting. Each crystal was relaxed beforehand in r²SCAN+rVV10 in VASP. The learned potential PET-MAD ranked its faces and endings, and with D3 chose the arrangement, and but for magnetic metals and some other magnets set the film's thinning and inner displacements and each slab's far face, which DFT holds as they are. r²SCAN+rVV10 in our DFT code (PAW, 480 eV, dipole correction) relaxed up to 6 Å on each side of the interface, and the same atoms of each slab alone, for up to three pairs of endings. The values are those of the pair with the highest work of separation less the cost of its two cuts, which is the potential's less what the bare slabs gain in DFT. Band edges are those of the unstrained bulk crystals in HSE06, plus any spin–orbit shift from r²SCAN in VASP, lined up by the atoms' potentials in each slab's middle, and followed to the interface along any field there.", "check_against_measurements": {"summary": "The valence offsets were compared with published measurements on 103 pairs, whatever face was measured, and the conduction offsets on 40, many of them derived from measured gaps. They were 0.91 and 0.93 eV off (root mean square). Half of the valence offsets were within 0.38 eV, but 19 missed by over 1 eV, and the worst by 3.9 eV. Sorted afterwards, those with a face that is said to be made neutral by a partly filled plane, or with a warning of a field, did no better than predicting no change, and those with a gap of over 6 eV were about 1.2 eV off. The work and the dipole are unchecked. About a fifth of the library was added after this comparison: most of its magnets, ordered alloys and semimetals, every crystal of over 24 atoms, and those with Pr, Nd or a noble gas.", "properties": {"valence offset": {"bar": "missed, with a mean error in a change of 0.92 eV, against a bar of 0.35 and 1.76 for predicting no change", "least_change_taken_as_resolved": "0.95 eV"}, "conduction offset": {"bar": "missed, with a mean error in a change of 0.70 eV, against a bar of 0.35 and 1.42 for predicting no change", "least_change_taken_as_resolved": "0.95 eV"}}}, "known_limit": "Our DFT code often warns that a k-mesh, which is shifted off Γ, lacks the crystal's symmetry. For 107 bulk crystals with that warning, the HSE06 gaps were within 0.1 eV of VASP's. Its effect on the slabs is untested.", "warnings": ["Nothing tests how far the two crystals would react in time, or whether this interface could be grown. Other faces, endings or oxygen contents can give very different values."], "caution": "Some of these results are doubtful; see the notes after them.", "substrate": {"formula": "Ge", "space_group": "Fd-3m", "lattice_lengths_A": [5.658, 5.658, 5.658], "face": "(110)", "cells_in_the_ending": 1, "outer_planes_before_relaxing": "Ge₂, Ge₂ at 2.0 Å", "hse06_gap_eV": 0.67, "r2scan_rvv10_gap_without_spin_orbit_coupling_eV": 0.44, "spin_orbit_coupling_included": true, "bare_ionisation_energy_eV": 4.76, "bare_electron_affinity_eV": 4.09}, "film": {"formula": "Ba3P4", "space_group": "Fdd2", "lattice_lengths_A": [14.824, 18.217, 6.184], "face": "(010)", "cells_in_the_ending": 1, "outer_planes_before_relaxing": "BaP, BaP₂ at 1.5 Å, BaP at 2.9 Å", "on_the_relaxed_bare_face": "each element's outermost atom lies at a depth of 0.0 Å for Ba and 0.2 Å for P", "note": "The lattice lengths are the unstrained crystal's, and the bare levels the strained film's.", "hse06_gap_eV": 1.07, "r2scan_rvv10_gap_without_spin_orbit_coupling_eV": 0.64, "spin_orbit_coupling_included": true, "bare_ionisation_energy_eV": 3.35, "bare_electron_affinity_eV": 2.28}, "fit": "2 cells of Ba₃P₄(010) on 4 of Ge(110), with [10-1] along [1-10], in 90.5 Å² and 166 atoms; the film is strained by +2.7% and −3.8% in the plane and +0.5% along its normal", "values": {"valence_offset_eV": -0.39, "conduction_offset_eV": 0.01, "work_of_separation_J_per_m2": 1.12, "shortest_distance_across_A": 2.39, "interface_dipole_eV": -1.79, "alignment": "between types I and II, as the two conduction edges are nearly level"}, "standard_errors": {}, "definitions": {"valence_offset_eV": "The film's valence edge less the substrate's.", "conduction_offset_eV": "The film's conduction edge less the substrate's.", "work_of_separation_J_per_m2": "The energy to part the interface into two relaxed slabs, with the film still strained.", "shortest_distance_across_A": "The shortest distance between an atom of the substrate and one of the film.", "interface_dipole_eV": "How far joining raises the film's levels against the substrate's, from where a common vacuum level puts them."}, "search": ["the learned potential PET-MAD, with D3's dispersion, relaxed 32 placings, and has a work of separation of 1.20 J/m² for this one", "Ge ends, before relaxing and in one cell of its face, in Ge₂, Ge₂ at 2.0 Å", "Ba₃P₄ ends, before relaxing and in one cell of its face, in BaP, BaP₂ at 1.5 Å, BaP at 2.9 Å", "the far face of Ge, away from the interface, is capped with hydrogen, which the count of atoms includes"], "other_endings": [], "bonding": "shortest distance across 2.39 Å (P–Ge, the film's atom first); contacts within 1.17 times their covalent radii and 0.7 Å of both atoms' shortest: P–Ge 2.2 per nm² at 2.39–2.40 Å, Ba–Ge 8.8 per nm² at 3.20–3.77 Å", "structure": {"cell_A": [[-8.002, 0.0, 0.0], [-4.001, -11.316, 0.0], [0.0, 0.0, 60.48]], "symbols": "Ge Ge Ge Ge Ge Ge Ge Ge Ge Ge Ge Ge Ge Ge Ge Ge Ge Ge Ge Ge Ge Ge H H Ge Ge Ge Ge Ge Ge Ge Ge Ge Ge Ge Ge Ge Ge Ge Ge Ge Ge Ge Ge Ge Ge H H Ge Ge Ge Ge Ge Ge Ge Ge Ge Ge Ge Ge Ge Ge Ge Ge Ge Ge Ge Ge Ge Ge H H Ge Ge Ge Ge Ge Ge Ge Ge Ge Ge Ge Ge Ge Ge Ge Ge Ge Ge Ge Ge Ge Ge H H Ba P P Ba P P Ba Ba P P Ba P P Ba Ba P P Ba P P Ba Ba P P Ba P P Ba Ba P P Ba P P Ba Ba P P Ba P P Ba Ba P P Ba P P Ba Ba P P Ba P P Ba Ba P P Ba P P Ba Ba P P Ba P P Ba", "substrate_atoms": 96, "positions_from_the_learned_potential_A": [[-6.0, -1.43, 9.18], [-8.0, -2.81, 9.18], [-8.0, -4.24, 11.15], [-6.0, -5.66, 11.15], [-6.0, -1.41, 13.15], [-8.0, -2.83, 13.15], [-8.0, -4.24, 15.15], [-6.0, -0.0, 15.15], [-6.0, -1.41, 17.16], [-8.0, -2.83, 17.16], [-8.0, -4.24, 19.16], [-6.0, -5.66, 19.16], [-6.0, -1.41, 21.16], [-8.0, -2.83, 21.16], [-8.0, -4.24, 23.16], [-6.0, -0.0, 23.16], [-6.03, -1.43, 25.13], [-8.01, -2.86, 25.16], [-7.99, -4.22, 27.18], [-5.97, -5.6, 27.23], [-5.94, -1.27, 29.28], [-7.75, -2.93, 29.25], [-6.0, -0.52, 7.93], [-7.99, -3.72, 7.94], [-2.0, -1.43, 9.18], [-4.0, -2.81, 9.18], [-4.0, -4.24, 11.15], [-10.0, -5.66, 11.15], [-2.0, -1.41, 13.15], [-4.0, -2.83, 13.15], [-4.0, -4.24, 15.15], [-2.0, -0.0, 15.15], [-2.0, -1.41, 17.16], [-4.0, -2.83, 17.16], [-4.0, -4.24, 19.16], [-2.0, -5.66, 19.16], [-2.0, -1.41, 21.16], [-4.0, -2.83, 21.16], [-4.0, -4.24, 23.16], [-2.0, -0.0, 23.16], [-1.99, -1.41, 25.19], [-4.01, -2.82, 25.16], [-4.0, -4.13, 27.21], [-2.04, -5.62, 27.18], [-1.85, -1.62, 29.18], [-4.01, -2.88, 29.32], [-2.0, -0.52, 7.93], [-3.99, -3.72, 7.94], [-6.0, -7.09, 9.18], [-8.0, -8.46, 9.18], [-8.0, -9.9, 11.15], [-6.0, -11.31, 11.15], [-6.0, -7.07, 13.15], [-8.0, -8.49, 13.15], [-8.0, -9.9, 15.15], [-6.0, -5.66, 15.15], [-6.0, -7.07, 17.16], [-8.0, -8.49, 17.16], [-8.0, -9.9, 19.16], [-2.0, 0.0, 19.16], [-6.0, -7.07, 21.16], [-8.0, -8.49, 21.16], [-8.0, -9.9, 23.16], [-6.0, -5.66, 23.16], [-5.97, -7.04, 25.21], [-7.98, -8.48, 25.16], [-8.02, -10.07, 27.05], [-1.92, -0.02, 27.25], [-6.05, -7.22, 29.16], [-8.18, -8.11, 28.41], [-6.0, -6.18, 7.93], [-7.99, -9.37, 7.94], [-10.0, -7.09, 9.18], [-4.0, -8.46, 9.18], [-4.0, -9.9, 11.15], [-10.0, -11.31, 11.15], [-10.0, -7.07, 13.15], [-4.0, -8.49, 13.15], [-4.0, -9.9, 15.15], [-10.0, -5.66, 15.15], [-10.0, -7.07, 17.16], [-4.0, -8.49, 17.16], [-4.0, -9.9, 19.16], [-6.0, 0.0, 19.16], [-10.0, -7.07, 21.16], [-4.0, -8.49, 21.16], [-4.0, -9.9, 23.16], [-10.0, -5.66, 23.16], [-10.0, -7.05, 25.17], [-3.99, -8.49, 25.18], [-3.99, -9.82, 27.26], [-6.07, -0.06, 27.15], [-10.15, -6.98, 29.26], [-4.0, -8.67, 29.45], [-10.0, -6.18, 7.93], [-3.99, -9.37, 7.94], [-9.09, -7.23, 52.55], [-3.26, -4.82, 52.43], [-3.9, -6.47, 51.1], [-5.92, -4.07, 50.91], [-6.07, -7.31, 51.18], [-7.63, -6.49, 49.79], [-1.86, -4.12, 49.56], [-4.96, -6.92, 48.0], [-10.64, -9.27, 47.89], [-3.1, -4.48, 46.56], [-9.04, -6.91, 46.51], [-6.94, -9.31, 46.44], [-6.37, -7.63, 45.1], [-6.05, -4.23, 44.98], [-2.04, -4.22, 43.42], [-10.38, -7.63, 43.31], [-10.94, -9.31, 41.97], [-5.04, -6.91, 41.9], [-7.11, -4.48, 41.84], [-6.65, -9.27, 40.53], [-8.95, -6.91, 40.44], [-5.94, -4.09, 38.82], [-3.65, -6.45, 38.72], [-10.11, -7.31, 37.41], [-2.04, -4.09, 37.35], [-7.94, -6.49, 37.29], [-7.4, -4.81, 35.96], [-5.01, -6.98, 35.84], [-8.96, -7.06, 34.21], [-3.37, -4.69, 34.17], [-3.82, -6.44, 32.89], [-5.81, -4.0, 32.0], [-5.94, -7.18, 32.86], [-7.26, -6.74, 31.21], [-1.8, -4.36, 31.32], [-3.09, -1.57, 52.55], [-9.26, -10.47, 52.43], [-5.9, -0.81, 51.1], [-3.92, -9.73, 50.91], [-8.07, -1.65, 51.18], [-1.63, -0.84, 49.79], [-7.87, -9.78, 49.56], [-6.96, -1.26, 48.0], [-4.64, -3.61, 47.89], [-9.11, -10.14, 46.56], [-3.04, -1.26, 46.51], [-8.94, -3.66, 46.44], [-8.37, -1.97, 45.1], [-4.05, -9.89, 44.98], [-8.05, -9.88, 43.42], [-4.38, -1.97, 43.31], [-4.94, -3.65, 41.97], [-7.04, -1.25, 41.9], [-5.11, -10.13, 41.84], [-8.65, -3.61, 40.53], [-2.95, -1.26, 40.44], [-3.94, -9.75, 38.82], [-5.65, -0.79, 38.72], [-4.1, -1.65, 37.41], [-8.04, -9.74, 37.35], [-1.93, -0.83, 37.29], [-5.38, -10.47, 35.94], [-7.03, -1.45, 35.79], [-3.08, -1.45, 34.28], [-9.38, -10.45, 34.03], [-5.97, -0.87, 32.78], [-4.13, -9.74, 32.73], [-8.09, -1.68, 32.69], [-1.68, -0.84, 31.45], [-8.17, -10.27, 30.93]], "relaxed_positions_A": [[-6.0, -1.43, 9.18], [-8.0, -2.81, 9.18], [-8.0, -4.24, 11.15], [-6.0, -5.66, 11.15], [-6.0, -1.41, 13.15], [-8.0, -2.83, 13.15], [-8.0, -4.24, 15.15], [-6.0, 0.0, 15.15], [-6.0, -1.41, 17.16], [-8.0, -2.83, 17.16], [-8.0, -4.24, 19.16], [-6.0, -5.66, 19.16], [-6.0, -1.41, 21.16], [-8.0, -2.83, 21.16], [-8.0, -4.24, 23.16], [-6.0, 0.0, 23.16], [-6.03, -1.44, 25.16], [-8.04, -2.84, 25.15], [-7.97, -4.25, 27.13], [-5.98, -5.63, 27.2], [-5.84, -1.68, 28.8], [-7.75, -3.05, 29.27], [-6.0, -0.52, 7.93], [-7.99, -3.72, 7.94], [-2.0, -1.43, 9.18], [-4.0, -2.81, 9.18], [-4.0, -4.24, 11.15], [-10.0, -5.66, 11.15], [-2.0, -1.41, 13.15], [-4.0, -2.83, 13.15], [-4.0, -4.24, 15.15], [-2.0, 0.0, 15.15], [-2.0, -1.41, 17.16], [-4.0, -2.83, 17.16], [-4.0, -4.24, 19.16], [-2.0, -5.66, 19.16], [-2.0, -1.41, 21.16], [-4.0, -2.83, 21.16], [-4.0, -4.24, 23.16], [-2.0, 0.0, 23.16], [-2.03, -1.39, 25.19], [-4.01, -2.85, 25.18], [-3.96, -4.24, 27.21], [-1.94, -5.76, 27.21], [-1.77, -1.59, 29.15], [-3.86, -2.97, 29.35], [-2.0, -0.52, 7.93], [-3.99, -3.72, 7.94], [-6.0, -7.09, 9.18], [-8.0, -8.46, 9.18], [-8.0, -9.9, 11.15], [-6.0, -11.31, 11.15], [-6.0, -7.07, 13.15], [-8.0, -8.49, 13.15], [-8.0, -9.9, 15.15], [-6.0, -5.66, 15.15], [-6.0, -7.07, 17.16], [-8.0, -8.49, 17.16], [-8.0, -9.9, 19.16], [-2.0, 0.0, 19.16], [-6.0, -7.07, 21.16], [-8.0, -8.49, 21.16], [-8.0, -9.9, 23.16], [-6.0, -5.66, 23.16], [-5.98, -7.05, 25.19], [-7.99, -8.46, 25.12], [-8.06, -9.92, 27.12], [-1.98, 0.01, 27.24], [-6.26, -7.16, 29.16], [-8.5, -7.92, 28.46], [-6.0, -6.18, 7.93], [-7.99, -9.37, 7.94], [-10.0, -7.09, 9.18], [-4.0, -8.46, 9.18], [-4.0, -9.9, 11.15], [-10.0, -11.31, 11.15], [-10.0, -7.07, 13.15], [-4.0, -8.49, 13.15], [-4.0, -9.9, 15.15], [-10.0, -5.66, 15.15], [-10.0, -7.07, 17.16], [-4.0, -8.49, 17.16], [-4.0, -9.9, 19.16], [-6.0, 0.0, 19.16], [-10.0, -7.07, 21.16], [-4.0, -8.49, 21.16], [-4.0, -9.9, 23.16], [-10.0, -5.66, 23.16], [-10.01, -7.07, 25.14], [-4.0, -8.5, 25.18], [-4.07, -9.79, 27.27], [-6.09, 0.06, 27.14], [-10.48, -6.93, 29.5], [-4.25, -8.69, 29.47], [-10.0, -6.18, 7.93], [-3.99, -9.37, 7.94], [-9.01, -7.22, 52.53], [-3.19, -4.81, 52.42], [-3.83, -6.47, 51.08], [-5.84, -4.07, 50.89], [-6.0, -7.31, 51.17], [-7.56, -6.49, 49.78], [-1.79, -4.12, 49.55], [-4.88, -6.92, 47.99], [-10.56, -9.27, 47.87], [-3.03, -4.48, 46.55], [-8.97, -6.91, 46.49], [-6.86, -9.31, 46.43], [-6.3, -7.63, 45.09], [-5.97, -4.23, 44.97], [-1.97, -4.22, 43.4], [-10.3, -7.63, 43.3], [-10.87, -9.31, 41.95], [-4.97, -6.91, 41.88], [-7.03, -4.47, 41.83], [-6.58, -9.27, 40.51], [-8.87, -6.91, 40.43], [-5.87, -4.09, 38.8], [-3.58, -6.44, 38.71], [-10.03, -7.31, 37.4], [-1.96, -4.08, 37.34], [-7.86, -6.48, 37.27], [-7.3, -4.78, 35.96], [-4.95, -6.96, 35.83], [-8.89, -7.05, 34.24], [-3.29, -4.71, 34.19], [-3.76, -6.46, 32.88], [-5.71, -4.03, 32.06], [-5.86, -7.27, 32.8], [-7.24, -6.64, 31.28], [-1.71, -4.33, 31.44], [-3.01, -1.57, 52.53], [-9.19, -10.47, 52.42], [-5.83, -0.81, 51.08], [-3.84, -9.73, 50.89], [-8.0, -1.65, 51.17], [-1.56, -0.83, 49.78], [-7.79, -9.78, 49.55], [-6.88, -1.26, 47.99], [-4.56, -3.61, 47.87], [-9.03, -10.14, 46.55], [-2.96, -1.25, 46.49], [-8.86, -3.65, 46.43], [-8.3, -1.97, 45.09], [-3.97, -9.89, 44.97], [-7.97, -9.88, 43.4], [-4.3, -1.97, 43.3], [-4.86, -3.65, 41.95], [-6.97, -1.25, 41.88], [-5.03, -10.13, 41.83], [-8.58, -3.61, 40.51], [-2.87, -1.25, 40.43], [-3.87, -9.74, 38.8], [-5.58, -0.79, 38.71], [-4.03, -1.65, 37.4], [-7.97, -9.74, 37.34], [-1.86, -0.83, 37.27], [-5.29, -10.46, 35.93], [-6.92, -1.42, 35.7], [-2.99, -1.41, 34.27], [-9.19, -10.45, 33.84], [-5.83, -0.83, 32.54], [-4.05, -9.79, 32.79], [-7.98, -1.68, 32.62], [-1.65, -0.88, 31.44], [-7.86, -10.04, 30.88]], "largest_force_eV_per_A": 0.073}, "notes_on_the_results": {"warnings": ["Alone, the slab of Ge has states deep in its gap, as a face that isn't fully reconstructed does. Its bare levels, the dipole and the work may therefore be far from a real surface's, and so may the line-up where the crystals hardly bond."]}, "run_times": ["structure search with the learned potential PET-MAD and D3 (166 atoms): 187 s on 16 vCPUs (Intel Xeon).", "r²SCAN+rVV10 potentials and edges of a bulk crystal in our DFT code, 2 runs (2 to 14 atoms): 3 to 18 s each on 16 vCPUs (AMD EPYC, Intel Xeon).", "HSE06 band edges of a bulk crystal in our DFT code, 2 runs (2 to 14 atoms): 4 to 19 s each on 16 vCPUs (AMD EPYC).", "r²SCAN+rVV10 relaxation of a slab in our DFT code, 3 runs (70 to 166 atoms): 68 to 1,140 s each on 16 vCPUs (AMD EPYC).", "r²SCAN+rVV10 single point of a slab in our DFT code, 3 runs (70 to 166 atoms): 74 to 531 s each on 16 vCPUs (AMD EPYC)."]}